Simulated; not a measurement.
{"formula": "La2In3", "space_group": "Fdd2", "property": "Bader charges", "method": {"name": "r²SCAN, with Bader's analysis of the density", "program": "our DFT code", "known_error": "In our tests on over 100 crystals, our DFT code's and VASP's mean charges of an element differed by 0.01 e in the median, and by about 0.3 e at most, in perchlorates, where our DFT code's match a calculation with all the electrons."}, "notes": ["Sites are numbered by element in the order of the structure's list, and are given only where an element's atoms differ by 0.05 e or more.", "A Bader charge is not an oxidation state: in a salt it's usually smaller, and in an alloy it also counts how the atoms share the space.", "Our own script averages the atoms' charges, and gives any maximum of the density on a bond between two like atoms of a non-metal or metalloid to those atoms.", "Electrons between the atoms, as in an electride, count as an atom's unless the density has a maximum there."], "structure": {"cell": {"a": 11.242, "b": 16.574, "c": 6.414}, "sites": [["La", "16b", 0.0756, 0.1988, 0], ["In", "8a", 0, 0, 0.1702], ["In", "16b", 0.0687, 0.1189, 0.5066]], "relaxed_in": "r²SCAN", "starting_structure": "a guess, made by putting other elements into a known structure and scaling its cell"}, "values": {"mean_charges_e": {"La": 1.3, "In": -0.86}, "charges_of_unlike_sites_e": {"In1": -0.72, "In2": -0.93}, "mean_basin_volumes_Å3": {"La": 26.6, "In": 32.1}}, "ground_state": {"method": "r²SCAN", "program": "our DFT code", "energy_above_hull_meV_per_atom": 26, "magnetic_order": "none"}, "run_times": {"this_property": ["Our DFT code, r²SCAN single point with Bader charges (10 atoms, 324 k-points): 60 s on 4 vCPUs (AMD EPYC)."]}}